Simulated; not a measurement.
{"formula": "Nb2CoSi2", "space_group": "Immm", "property": "plasma frequency and Fermi velocity", "method": {"name": "r²SCAN", "program": "The DFT code and BoltzTraP2 26.3.1", "known_error": "In our tests on 28 metals, its plasma frequencies missed the measured ones by 13% in the median and were mostly too high, most of all in the magnets Fe and FeSn, at 1.7 and 2.6 times the measured."}, "notes": ["BoltzTraP2 interpolated the bands from 497 irreducible k-points. The sums over the Fermi surface are at 300 K, without spin–orbit coupling. The plasma frequency is Drude's, unscreened. All electrons are taken to have one mean free path λ, which isn't calculated. Correlations that make electrons heavier are left out.", "These are the figures of the magnetic order that is given, and can change much with that order."], "caution": "The crystal's structure or ground state is in some doubt; see the notes after the results.", "structure": {"cell": {"a": 3.596, "b": 5.021, "c": 7.777}, "sites": [["Nb", "4i", 0, 0, 0.2983], ["Co", "2b", 0, 0.5, 0.5], ["Si", "4g", 0, 0.2631, 0]], "relaxed_in": "r²SCAN", "starting_structure": "a guess, made by putting other elements into another crystal's structure, and relaxing or resizing it with learned potentials"}, "values": {"plasma_frequency_eV": 3.51, "rms_fermi_velocity_1e5_m_per_s": 3.44, "resistivity_times_mean_free_path_1e-16_ohm_m2": 14.5, "lowest_plasma_frequency_eV": 2.96, "highest_plasma_frequency_eV": 3.92, "resistivity_times_mean_free_path_along_best_axis_1e-16_ohm_m2": 12.0, "resistivity_times_mean_free_path_along_worst_axis_1e-16_ohm_m2": 20.8, "spin_polarisation_of_current_percent": 0}, "ground_state": {"method": "r²SCAN", "program": "dft", "energy_above_hull_meV_per_atom": 0, "magnetic_order": "ferromagnetic", "kind_of_order_is_decided_in_this_method": false}, "notes_on_the_results": {"notes": ["The plasma frequency is 3.92 eV along b, 3.58 along a and 2.96 along c, with a root mean square of 3.51.", "The resistivity times λ is 12.0 × 10⁻¹⁶ Ω m² along b, 13.3 along a and 20.8 along c, with a harmonic mean of 14.5.", "The mean plasma frequency is 2.48 eV for the majority spin and 2.49 eV for the minority spin, which add in squares. In these sums the two spins have 0.21 and 0.35 states per eV and atom, with root-mean-square velocities of 3.92 and 3.10 × 10⁵ m/s. With one relaxation time, the current's spin polarisation is 0%.", "The remaining notes are on the crystal's structure and ground state.", "The magnetic order is undecided, since the lowest states are too close to rank with confidence. DFT often gives a metal weak moments that the real one lacks, so this one's may not be real."]}, "run_times": {"this_property": ["r²SCAN single point with band energies, 3 runs (5 atoms, 1,920 k-points, spin-polarised): from 13 s (bands at 188 k-points) to 17 s (bands at 320 k-points) on 16 vCPUs (AMD EPYC), summing to 45 s.", "BoltzTraP2, band interpolation and Boltzmann transport, 2 runs (5 atoms, 9 bands): 6 s (188 irreducible k-points) and 6 s (497 irreducible k-points) on 4 vCPUs (Intel Xeon).", "Together these used 13 vCPU-minutes."]}}